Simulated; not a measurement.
{"material": "I4₁/amd Zr₉S₂(101) on P4₂/mnm MgSb₂O₆(101)", "family": "metals on semiconductors and insulators", "design": {"substrate": "MgSb2O6", "film": "Zr9S2", "fit": 1}, "method": "One abrupt interface between two stoichiometric slabs in vacuum, at 0 K, with the film strained to the substrate. Indices are on the axes of each space group's standard setting. Each crystal was relaxed beforehand in r²SCAN+rVV10 in VASP. The learned potential PET-MAD ranked its faces and endings, and with D3 chose the arrangement, and but for magnetic metals and some other magnets set the film's thinning and inner displacements and each slab's far face, which DFT holds as they are. r²SCAN+rVV10 in our DFT code (PAW, 480 eV, dipole correction) relaxed up to 6 Å on each side of the interface, and the same atoms of each slab alone, for up to three pairs of endings. The values are those of the pair with the highest work of separation less the cost of its two cuts, which is the potential's less what the bare slabs gain in DFT. Band edges are those of the unstrained bulk crystals in HSE06, plus any spin–orbit shift from r²SCAN in VASP, lined up by the atoms' potentials in each slab's middle, and followed to the interface along any field there.", "check_against_measurements": {"summary": "The barriers were compared with published measurements on 249 pairs, whatever face was measured and with a pair's two barriers related by its measured gap, and were 0.45 eV off for electrons and 0.53 for holes (root mean square), with the largest misses on wide gaps. Their differences between two substrates under one metal beat predicting none, though for electrons only narrowly without the gaps of over 5 eV, but those between two metals on one substrate didn't: they were 0.44 eV off against 0.38, though 70% of those measured at 0.2 eV or more had the right sign. The works were compared with those of 62 pairs, mostly from liquid drops on ceramics or glass and then raised by 28% (the median by which the solid metals' calculated surface energies exceed their liquids' measured surface tensions), and were 0.76 J/m² too high on average, most of all on nitrides, SiC and diamond, and their differences were worse than predicting none (1.04 against 0.54 J/m²). The dipole is unchecked. Where two metals' barriers were calculated to differ by 0.65 eV or more, the measured difference was typically a third of that, so a ranking of metals is the calculation's, and may not hold in real contacts. The 25 electron barriers that were calculated at 0.6 eV or less, with 1.5 eV or more for holes, were 0.5 eV too low on average. About a fifth of the library was added after this comparison: most of its magnets, ordered alloys and semimetals, every crystal of over 24 atoms, and those with Pr, Nd or a noble gas. Eleven electron barriers with those metals, seven of them Cr's, were then 0.77 eV off, or 0.43 without Cr on BN, which was 2.2 eV too low. Three more were stopped unfinished.", "properties": {"electron barrier": {"bar": "missed, with an error in a change of substrate of 0.63 eV, against a bar of 0.40 and 1.31 for predicting no change", "least_change_taken_as_resolved": "0.65 eV"}, "hole barrier": {"bar": "missed, with an error in a change of substrate of 0.80 eV, against a bar of 0.40 and 1.71 for predicting no change", "least_change_taken_as_resolved": "0.8 eV"}}, "failed": {"a barrier's change between two metals on one substrate": "an error of 0.44 eV, against a bar of 0.40 and 0.38 for predicting no change", "work of separation": "an error in a change of 1.04 J/m², against a bar of 0.45 and 0.54 for predicting no change"}}, "known_limit": "Against measurements of liquid metals on crystals with a gap, this method's works of separation did worse than predicting no change. They are those of ideal, clean faces, and can be many times the measured ones, above all on diamond, SiC and nitrides.", "warnings": ["Only those faces of Zr₉S₂ that have small cells were tried, so it may have one of lower energy.", "Nothing tests how far the two crystals would react in time, or whether this interface could be grown. Other faces, endings or oxygen contents can give very different values."], "caution": "Some of these results are doubtful; see the notes after them.", "substrate": {"formula": "MgSb2O6", "space_group": "P4_2/mnm", "lattice_lengths_A": [4.65, 4.65, 9.254], "face": "(101)", "cells_in_the_ending": 1, "outer_planes_before_relaxing": "MgO₂, Sb₂O₄ at 1.5 Å, Sb₂O₄ at 2.9 Å (the cut goes through a plane of Mg₂O₄, and leaves it partly filled, with MgO₂)", "on_the_relaxed_bare_face": "each element's outermost atom lies at a depth of 0.0 Å for O, 0.4 Å for Mg and 1.6 Å for Sb", "hse06_gap_eV": 3.27, "r2scan_rvv10_gap_without_spin_orbit_coupling_eV": 2.16, "spin_orbit_coupling_included": true, "bare_ionisation_energy_eV": 8.59, "bare_electron_affinity_eV": 5.32}, "film": {"formula": "Zr9S2", "space_group": "I4_1/amd", "lattice_lengths_A": [9.785, 9.785, 19.189], "face": "(101)", "cells_in_the_ending": 1, "outer_planes_before_relaxing": "Zr₄, Zr at 0.6 Å, Zr₂S₂ at 1.4 Å, Zr₃ at 1.7 Å (the cut goes through a plane of Zr₅, and leaves it partly filled, with Zr₄)", "on_the_relaxed_bare_face": "each element's outermost atom lies at a depth of 0.0 Å for Zr and 1.5 Å for S", "note": "The lattice lengths are the unstrained crystal's, and the bare levels the strained film's.", "bare_work_function_eV": 3.61}, "fit": "1 cell of Zr₉S₂(101) on 2 of MgSb₂O₆(101), with [010] along [010], in 96.3 Å² and 268 atoms; the film is strained by −3.8% and −5.0% in the plane and +4.2% along its normal", "values": {"electron_barrier_eV": -0.26, "hole_barrier_eV": 3.53, "work_of_separation_J_per_m2": 5.98, "shortest_distance_across_A": 1.98, "interface_dipole_eV": -1.45}, "standard_errors": {"electron_barrier_eV": 0.26, "hole_barrier_eV": 0.26, "interface_dipole_eV": 0.26}, "definitions": {"electron_barrier_eV": "The substrate's conduction edge less the Fermi level.", "hole_barrier_eV": "The Fermi level less the substrate's valence edge.", "work_of_separation_J_per_m2": "The energy to part the interface into two relaxed slabs, with the film still strained.", "shortest_distance_across_A": "The shortest distance between an atom of the substrate and one of the film.", "interface_dipole_eV": "How far joining raises the film's levels against the substrate's, from where a common vacuum level puts them.", "standard_errors": "Rough allowances for tied endings, a field in a slab, charge in r²SCAN's bands or a semimetal's gap on the k-mesh. They aren't statistical, and leave out the method's own error."}, "search": ["the learned potential PET-MAD, with D3's dispersion, relaxed 48 placings of 3 pairs of endings, and has a work of separation of 5.04 J/m² for this one", "MgSb₂O₆ ends, before relaxing and in one cell of its face, in MgO₂, Sb₂O₄ at 1.5 Å, Sb₂O₄ at 2.9 Å (the cut goes through a plane of Mg₂O₄, and leaves it partly filled, with MgO₂)", "Zr₉S₂ ends, before relaxing and in one cell of its face, in Zr₄, Zr at 0.6 Å, Zr₂S₂ at 1.4 Å, Zr₃ at 1.7 Å (the cut goes through a plane of Zr₅, and leaves it partly filled, with Zr₄)"], "other_endings": ["in the same DFT with Zr₉S₂ ending in Zr₂, Zr₃S₂ at 0.7 Å, Zr₂ at 1.5 Å, Zr₃S₂ at 2.3 Å (the cut goes through a plane of Zr₅, and leaves it partly filled, with Zr₂), which ranks 1.87 J/m² behind: electron barrier −0.36 eV, hole barrier 3.64 eV, dipole −1.46 eV and work of separation 4.21 J/m², with a bare work function of 3.49 eV for Zr₉S₂ and Zr–O nearest across (its joined cell's furthest atom, of O, moved 2.84 Å; less sure, for charge in r²SCAN's own bands, a negative barrier, a rearranged joined cell and the start of a reaction or of mixing)", "in the same DFT with Zr₉S₂ ending in Zr, Zr₃S₂ at 0.5 Å, Zr₂ at 1.3 Å, Zr₃S₂ at 2.1 Å (the cut goes through a plane of Zr₂, and leaves it partly filled, with Zr), which ranks 2.28 J/m² behind: electron barrier −0.31 eV, hole barrier 3.58 eV, dipole −1.44 eV and work of separation 3.72 J/m², with a bare work function of 3.57 eV for Zr₉S₂ and Zr–O nearest across (its joined cell's furthest atom, of O, moved 2.35 Å; less sure, for charge in r²SCAN's own bands, a negative barrier, a rearranged joined cell and the start of a reaction or of mixing)"], "bonding": "shortest distance across 1.98 Å (Zr–O, the film's atom first); contacts within 1.17 times their covalent radii and 0.7 Å of both atoms' shortest: Zr–O 27.0 per nm² at 1.98–2.32 Å, Zr–Sb 1.0 per nm² at 2.93 Å", "structure": {"cell_A": [[-9.301, 0.0, 0.0], [-4.65, -10.356, 0.0], [0.0, 0.0, 53.76]], "symbols": "O Mg O O O Sb Sb O O O O Sb Sb O O O O Mg Mg O O O O Sb Sb O O O O Sb Sb O O O O Mg Mg O O O O Sb Sb O O O O Sb Sb O O O O Mg Mg O O O O Sb Sb O O O O Sb Sb O O O O Mg Mg O O O O Sb Sb O O O O Sb Sb O O O Mg O O Mg O O O Sb Sb O O O O Sb Sb O O O O Mg Mg O O O O Sb Sb O O O O Sb Sb O O O O Mg Mg O O O O Sb Sb O O O O Sb Sb O O O O Mg Mg O O O O Sb Sb O O O O Sb Sb O O O O Mg Mg O O O O Sb Sb O O O O Sb Sb O O O Mg O Zr S S Zr Zr Zr Zr Zr Zr Zr Zr S S Zr Zr Zr Zr Zr Zr Zr Zr S S Zr Zr Zr Zr Zr Zr Zr Zr Zr Zr Zr Zr S S Zr Zr Zr Zr Zr Zr Zr Zr S S Zr Zr Zr Zr Zr Zr Zr Zr S S Zr Zr Zr Zr Zr Zr Zr Zr S S Zr Zr Zr Zr Zr Zr Zr Zr Zr Zr Zr Zr S S Zr Zr Zr Zr Zr Zr Zr", "substrate_atoms": 180, "positions_from_the_learned_potential_A": [[-5.21, -10.16, 7.11], [-9.17, -8.31, 7.53], [-8.12, -6.66, 7.29], [-6.0, -7.69, 8.7], [-5.5, -2.5, 8.49], [-9.39, -0.71, 8.69], [-7.15, -5.97, 8.74], [-7.89, -4.19, 8.77], [-8.2, -9.43, 8.86], [-5.98, -0.06, 10.04], [-5.57, -5.27, 9.75], [-9.3, -3.5, 9.97], [-6.93, -8.7, 10.14], [-7.89, -6.96, 10.26], [-8.35, -1.72, 10.08], [-5.57, -8.06, 11.4], [-6.04, -2.94, 11.32], [-9.32, -6.23, 11.47], [-6.98, -1.11, 11.47], [-8.38, -4.42, 11.52], [-7.89, -9.63, 11.61], [-6.1, -5.61, 12.74], [-5.54, -0.44, 12.76], [-9.3, -9.01, 12.85], [-6.98, -3.83, 12.85], [-7.9, -2.09, 13.0], [-8.38, -7.27, 13.0], [-6.05, -8.35, 14.09], [-5.57, -3.17, 14.09], [-9.3, -1.43, 14.24], [-6.98, -6.61, 14.24], [-7.86, -4.82, 14.34], [-8.41, -10.0, 14.34], [-5.57, -6.01, 15.51], [-6.05, -0.83, 15.51], [-9.3, -4.18, 15.62], [-6.98, -9.35, 15.62], [-8.38, -2.35, 15.73], [-7.9, -7.52, 15.73], [-6.09, -3.53, 16.91], [-5.54, -8.71, 16.91], [-9.3, -6.93, 17.0], [-6.98, -1.75, 17.0], [-7.9, -0.0, 17.16], [-8.38, -5.18, 17.16], [-6.05, -6.26, 18.24], [-5.57, -1.08, 18.24], [-9.3, -9.7, 18.4], [-6.98, -4.52, 18.4], [-7.86, -2.73, 18.49], [-8.41, -7.91, 18.49], [-5.57, -3.92, 19.67], [-6.05, -9.1, 19.67], [-9.3, -2.09, 19.78], [-6.98, -7.27, 19.78], [-8.38, -0.26, 19.89], [-7.9, -5.44, 19.89], [-6.09, -1.44, 21.06], [-5.54, -6.62, 21.06], [-9.3, -4.84, 21.16], [-6.98, -10.02, 21.16], [-7.9, -8.27, 21.31], [-8.38, -3.09, 21.31], [-6.03, -4.15, 22.4], [-5.58, -9.34, 22.43], [-9.31, -7.62, 22.54], [-6.96, -2.42, 22.52], [-7.85, -0.64, 22.68], [-8.45, -5.83, 22.67], [-5.59, -1.79, 23.89], [-6.04, -6.98, 23.83], [-9.29, -10.34, 24.01], [-6.99, -5.18, 23.87], [-8.44, -8.5, 24.12], [-7.83, -3.35, 24.02], [-6.21, -9.87, 25.16], [-5.59, -4.43, 25.17], [-9.25, -2.85, 25.23], [-6.94, -7.96, 25.31], [-7.92, -6.04, 25.44], [-8.46, -1.02, 25.48], [-5.88, -2.06, 26.73], [-6.06, -7.8, 28.67], [-8.94, -5.93, 27.07], [-7.11, -0.5, 26.81], [-8.36, -9.64, 27.72], [-8.28, -3.25, 26.93], [-5.37, -4.07, 29.82], [-6.56, -3.42, 27.96], [-7.62, -2.38, 29.36], [-9.86, -10.16, 7.11], [-4.52, -8.31, 7.53], [-3.47, -6.66, 7.29], [-10.65, -7.69, 8.7], [-10.15, -2.5, 8.49], [-4.74, -0.71, 8.69], [-11.8, -5.97, 8.74], [-3.24, -4.19, 8.77], [-12.85, -9.43, 8.86], [-1.33, -0.06, 10.04], [-10.22, -5.27, 9.75], [-4.64, -3.5, 9.97], [-11.58, -8.7, 10.14], [-3.24, -6.96, 10.26], [-3.7, -1.72, 10.08], [-10.22, -8.06, 11.4], [-1.39, -2.94, 11.32], [-4.67, -6.23, 11.47], [-2.33, -1.11, 11.47], [-3.73, -4.42, 11.52], [-12.54, -9.63, 11.61], [-10.75, -5.61, 12.74], [-0.89, -0.44, 12.76], [-4.65, -9.01, 12.85], [-2.33, -3.83, 12.85], [-3.25, -2.09, 13.0], [-3.73, -7.27, 13.0], [-10.7, -8.35, 14.09], [-10.22, -3.17, 14.09], [-4.65, -1.43, 14.24], [-11.63, -6.61, 14.24], [-3.21, -4.82, 14.34], [-13.06, -10.0, 14.34], [-10.22, -6.01, 15.51], [-1.4, -0.83, 15.51], [-4.65, -4.18, 15.62], [-11.63, -9.35, 15.62], [-3.73, -2.35, 15.73], [-12.55, -7.52, 15.73], [-10.74, -3.53, 16.91], [-10.19, -8.71, 16.91], [-4.65, -6.93, 17.0], [-2.33, -1.75, 17.0], [-3.25, -0.0, 17.16], [-3.73, -5.18, 17.16], [-10.7, -6.26, 18.24], [-0.92, -1.08, 18.24], [-4.65, -9.7, 18.4], [-2.33, -4.52, 18.4], [-3.21, -2.73, 18.49], [-3.76, -7.91, 18.49], [-10.22, -3.92, 19.67], [-10.7, -9.1, 19.67], [-4.65, -2.09, 19.78], [-11.63, -7.27, 19.78], [-3.73, -0.26, 19.89], [-3.25, -5.44, 19.89], [-1.44, -1.44, 21.06], [-10.19, -6.62, 21.06], [-4.65, -4.84, 21.16], [-11.63, -10.02, 21.16], [-12.55, -8.27, 21.31], [-3.73, -3.09, 21.31], [-10.72, -4.16, 22.38], [-10.25, -9.36, 22.46], [-4.66, -7.61, 22.52], [-2.33, -2.43, 22.54], [-3.21, -0.64, 22.69], [-3.78, -5.83, 22.68], [-0.92, -1.87, 23.82], [-10.73, -7.05, 23.88], [-0.05, -0.03, 23.92], [-11.56, -5.22, 23.81], [-3.84, -8.49, 24.17], [-3.2, -3.38, 24.14], [-10.89, -9.75, 25.4], [-10.14, -4.57, 25.16], [-4.64, -2.74, 25.32], [-11.7, -7.93, 25.37], [-3.19, -6.02, 25.64], [-3.68, -1.06, 25.59], [-1.38, -2.49, 26.62], [-10.47, -7.41, 26.83], [-4.98, -5.74, 26.59], [-2.2, -0.46, 26.81], [-12.8, -8.42, 27.18], [-3.97, -3.81, 27.04], [-3.84, -5.94, 28.47], [-2.14, -4.43, 26.57], [-2.37, -2.13, 29.0], [-9.84, -2.84, 46.61], [-2.6, -4.34, 46.65], [-7.78, -4.34, 46.64], [-9.83, -5.84, 46.57], [-8.32, -8.64, 46.18], [-11.36, -8.64, 46.18], [-3.56, -2.19, 45.71], [-6.81, -2.19, 45.71], [-6.88, -6.28, 45.1], [-3.5, -6.28, 45.1], [-5.19, -8.8, 45.07], [-7.71, -0.08, 44.69], [-2.67, -0.08, 44.69], [-9.84, -1.32, 44.09], [-9.84, -10.3, 44.09], [-9.84, -7.11, 43.95], [-8.42, -4.04, 43.92], [-1.96, -4.04, 43.92], [-5.19, -3.37, 43.58], [-12.23, -8.73, 42.84], [-7.45, -8.73, 42.85], [-7.73, -6.23, 42.56], [-11.94, -6.24, 42.56], [-7.21, -1.45, 42.39], [-3.16, -1.45, 42.39], [-5.19, -6.74, 42.33], [-5.19, -9.66, 41.25], [-9.84, -2.78, 41.25], [-6.88, -4.28, 41.18], [-3.5, -4.28, 41.18], [-9.84, -5.77, 41.1], [-9.83, -9.27, 41.09], [-5.19, -1.85, 40.12], [-12.4, -7.13, 39.92], [-7.28, -7.13, 39.92], [-2.63, -2.33, 39.81], [-7.74, -2.33, 39.81], [-12.13, -10.2, 39.54], [-7.55, -10.21, 39.53], [-5.18, -5.18, 38.82], [-11.22, -4.52, 38.42], [-8.45, -4.52, 38.43], [-9.84, -1.46, 38.4], [-5.19, -8.66, 38.26], [-9.84, -7.2, 37.99], [-11.96, -8.57, 37.58], [-7.71, -8.57, 37.58], [-9.84, -10.14, 37.45], [-3.61, -2.41, 37.28], [-6.77, -2.41, 37.28], [-3.55, -6.42, 36.63], [-6.83, -6.42, 36.63], [-2.12, -0.06, 35.98], [-8.26, -0.06, 35.98], [-9.83, -2.69, 35.81], [-7.71, -4.26, 35.68], [-2.66, -4.26, 35.69], [-9.84, -5.62, 35.27], [-5.19, -4.17, 35.01], [-5.2, -0.96, 34.78], [-8.43, -8.32, 34.78], [-11.28, -8.31, 34.7], [-5.16, -7.76, 34.48], [-7.55, -2.65, 33.62], [-2.82, -2.57, 33.82], [-3.1, -0.11, 33.37], [-7.3, -0.08, 33.27], [-7.1, -5.74, 33.41], [-3.24, -5.71, 33.43], [-0.52, -0.58, 33.37], [-10.18, -3.65, 32.05], [-9.79, -6.99, 32.26], [-6.65, -8.59, 32.04], [-12.7, -8.41, 31.65], [-9.8, -9.95, 31.93], [-4.9, -3.23, 31.94], [-5.23, -6.36, 30.06], [-8.17, -1.08, 30.89], [-2.25, -1.09, 30.76], [-11.81, -5.92, 30.99], [-7.63, -6.51, 30.99], [-7.39, -3.99, 30.75], [-3.23, -3.94, 29.34], [-4.7, -9.27, 28.83], [-11.64, -7.37, 28.7], [-8.0, -8.39, 29.11], [-9.62, -5.46, 29.62], [-9.6, -2.66, 28.54]], "relaxed_positions_A": [[-5.21, -10.16, 7.11], [-9.17, -8.31, 7.53], [-8.12, -6.66, 7.29], [-6.0, -7.69, 8.7], [-5.5, -2.5, 8.49], [-9.39, -0.71, 8.69], [-7.15, -5.97, 8.74], [-7.89, -4.19, 8.77], [-8.2, -9.43, 8.86], [-5.98, -0.06, 10.04], [-5.57, -5.27, 9.75], [-9.3, -3.5, 9.97], [-6.93, -8.7, 10.14], [-7.89, -6.96, 10.26], [-8.35, -1.72, 10.08], [-5.57, -8.06, 11.4], [-6.04, -2.94, 11.32], [-9.32, -6.23, 11.47], [-6.98, -1.11, 11.47], [-8.38, -4.42, 11.52], [-7.89, -9.63, 11.61], [-6.1, -5.61, 12.74], [-5.54, -0.44, 12.76], [-9.3, -9.01, 12.85], [-6.98, -3.83, 12.85], [-7.9, -2.09, 13.0], [-8.38, -7.27, 13.0], [-6.05, -8.35, 14.09], [-5.57, -3.17, 14.09], [-9.3, -1.43, 14.24], [-6.98, -6.61, 14.24], [-7.86, -4.82, 14.34], [-8.41, -10.0, 14.34], [-5.57, -6.01, 15.51], [-6.05, -0.83, 15.51], [-9.3, -4.18, 15.62], [-6.98, -9.35, 15.62], [-8.38, -2.35, 15.73], [-7.9, -7.52, 15.73], [-6.09, -3.53, 16.91], [-5.54, -8.71, 16.91], [-9.3, -6.93, 17.0], [-6.98, -1.75, 17.0], [-7.9, -0.0, 17.16], [-8.38, -5.18, 17.16], [-6.05, -6.26, 18.24], [-5.57, -1.08, 18.24], [-9.3, -9.7, 18.4], [-6.98, -4.52, 18.4], [-7.86, -2.73, 18.49], [-8.41, -7.91, 18.49], [-5.57, -3.92, 19.67], [-6.05, -9.1, 19.67], [-9.3, -2.09, 19.78], [-6.98, -7.27, 19.78], [-8.38, -0.26, 19.89], [-7.9, -5.44, 19.89], [-6.09, -1.44, 21.06], [-5.54, -6.62, 21.06], [-9.3, -4.84, 21.16], [-6.98, -10.02, 21.16], [-7.9, -8.27, 21.31], [-8.38, -3.09, 21.31], [-6.06, -4.2, 22.41], [-5.6, -9.33, 22.42], [-9.31, -7.63, 22.53], [-6.95, -2.44, 22.56], [-7.85, -0.65, 22.66], [-8.44, -5.84, 22.69], [-5.53, -1.92, 23.86], [-6.05, -6.98, 23.88], [-9.33, -10.43, 23.92], [-7.02, -5.18, 23.99], [-8.4, -8.57, 24.0], [-7.85, -3.33, 24.1], [-6.09, -9.81, 25.33], [-5.49, -4.56, 25.35], [-9.3, -2.69, 25.29], [-7.04, -8.01, 25.32], [-7.62, -5.73, 25.97], [-8.32, -0.97, 25.39], [-5.89, -2.33, 26.64], [-6.34, -7.55, 28.74], [-9.13, -6.62, 27.15], [-6.93, -0.63, 26.76], [-10.09, -9.16, 29.8], [-8.48, -3.05, 27.06], [-5.31, -3.79, 30.28], [-6.87, -4.13, 26.96], [-7.92, -1.95, 29.55], [-9.86, -10.16, 7.11], [-4.52, -8.31, 7.53], [-3.47, -6.66, 7.29], [-10.65, -7.69, 8.7], [-10.15, -2.5, 8.49], [-4.74, -0.71, 8.69], [-11.8, -5.97, 8.74], [-3.24, -4.19, 8.77], [-12.85, -9.43, 8.86], [-1.33, -0.06, 10.04], [-10.22, -5.27, 9.75], [-4.64, -3.5, 9.97], [-11.58, -8.7, 10.14], [-3.24, -6.96, 10.26], [-3.7, -1.72, 10.08], [-10.22, -8.06, 11.4], [-1.39, -2.94, 11.32], [-4.67, -6.23, 11.47], [-2.33, -1.11, 11.47], [-3.73, -4.42, 11.52], [-12.54, -9.63, 11.61], [-10.75, -5.61, 12.74], [-0.89, -0.44, 12.76], [-4.65, -9.01, 12.85], [-2.33, -3.83, 12.85], [-3.25, -2.09, 13.0], [-3.73, -7.27, 13.0], [-10.7, -8.35, 14.09], [-10.22, -3.17, 14.09], [-4.65, -1.43, 14.24], [-11.63, -6.61, 14.24], [-3.21, -4.82, 14.34], [-13.06, -10.0, 14.34], [-10.22, -6.01, 15.51], [-1.4, -0.83, 15.51], [-4.65, -4.18, 15.62], [-11.63, -9.35, 15.62], [-3.73, -2.35, 15.73], [-12.55, -7.52, 15.73], [-10.74, -3.53, 16.91], [-10.19, -8.71, 16.91], [-4.65, -6.93, 17.0], [-2.33, -1.75, 17.0], [-3.25, -0.0, 17.16], [-3.73, -5.18, 17.16], [-10.7, -6.26, 18.24], [-0.92, -1.08, 18.24], [-4.65, -9.7, 18.4], [-2.33, -4.52, 18.4], [-3.21, -2.73, 18.49], [-3.76, -7.91, 18.49], [-10.22, -3.92, 19.67], [-10.7, -9.1, 19.67], [-4.65, -2.09, 19.78], [-11.63, -7.27, 19.78], [-3.73, -0.26, 19.89], [-3.25, -5.44, 19.89], [-1.44, -1.44, 21.06], [-10.19, -6.62, 21.06], [-4.65, -4.84, 21.16], [-11.63, -10.02, 21.16], [-12.55, -8.27, 21.31], [-3.73, -3.09, 21.31], [-10.7, -4.16, 22.36], [-10.24, -9.37, 22.41], [-4.65, -7.6, 22.55], [-2.32, -2.42, 22.54], [-3.22, -0.65, 22.64], [-3.75, -5.82, 22.65], [-0.94, -1.78, 23.81], [-10.66, -7.05, 23.86], [-0.0, 0.03, 23.94], [-11.52, -5.2, 23.86], [-3.75, -8.47, 24.08], [-3.22, -3.4, 23.99], [-10.66, -9.91, 25.33], [-10.22, -4.33, 25.18], [-4.5, -2.83, 25.34], [-11.52, -8.01, 25.39], [-3.11, -5.87, 25.54], [-3.69, -1.05, 25.46], [-1.29, -1.9, 26.71], [-11.95, -5.73, 28.5], [-4.84, -6.19, 26.4], [-2.44, -0.33, 26.83], [-12.91, -8.76, 28.24], [-3.46, -3.5, 26.9], [-5.32, -5.06, 28.05], [-1.94, -4.82, 26.72], [-2.7, -1.9, 29.08], [-10.04, -2.46, 46.81], [-2.8, -3.96, 46.85], [-7.98, -3.96, 46.84], [-10.03, -5.46, 46.77], [-8.52, -8.26, 46.38], [-11.56, -8.26, 46.38], [-3.76, -1.82, 45.91], [-7.01, -1.82, 45.91], [-7.08, -5.9, 45.3], [-3.7, -5.91, 45.3], [-5.39, -8.42, 45.27], [-7.91, 0.3, 44.89], [-2.87, 0.3, 44.89], [-10.04, -0.94, 44.3], [-10.04, -9.93, 44.29], [-10.04, -6.74, 44.15], [-8.62, -3.67, 44.12], [-2.16, -3.67, 44.12], [-5.39, -2.99, 43.78], [-12.43, -8.36, 43.04], [-7.65, -8.36, 43.05], [-7.93, -5.86, 42.77], [-12.14, -5.86, 42.76], [-7.41, -1.08, 42.59], [-3.36, -1.08, 42.59], [-5.39, -6.37, 42.53], [-5.39, -9.29, 41.46], [-10.04, -2.41, 41.45], [-7.08, -3.9, 41.38], [-3.7, -3.91, 41.38], [-10.04, -5.4, 41.3], [-10.03, -8.89, 41.29], [-5.39, -1.47, 40.32], [-12.6, -6.75, 40.12], [-7.48, -6.76, 40.12], [-2.83, -1.96, 40.01], [-7.94, -1.96, 40.01], [-12.33, -9.83, 39.74], [-7.75, -9.83, 39.74], [-5.38, -4.81, 39.02], [-11.42, -4.14, 38.63], [-8.65, -4.15, 38.63], [-10.04, -1.09, 38.6], [-5.39, -8.28, 38.46], [-10.04, -6.83, 38.19], [-12.16, -8.19, 37.78], [-7.91, -8.2, 37.78], [-10.04, -9.76, 37.65], [-3.81, -2.04, 37.48], [-6.97, -2.03, 37.48], [-3.75, -6.04, 36.83], [-7.03, -6.04, 36.83], [-2.32, 0.32, 36.18], [-8.46, 0.32, 36.18], [-10.03, -2.31, 36.01], [-7.91, -3.89, 35.88], [-2.86, -3.88, 35.89], [-10.04, -5.25, 35.47], [-5.39, -3.79, 35.21], [-5.42, -0.61, 35.01], [-8.62, -7.95, 34.97], [-11.5, -7.94, 34.93], [-5.41, -7.43, 34.74], [-7.74, -2.33, 33.74], [-3.02, -2.18, 34.04], [-3.38, 0.25, 33.57], [-7.48, 0.26, 33.49], [-7.27, -5.39, 33.56], [-3.41, -5.38, 33.72], [-0.77, -0.26, 33.54], [-10.43, -3.33, 32.2], [-10.06, -6.58, 32.4], [-7.0, -8.24, 32.19], [-13.12, -8.03, 32.03], [-10.06, -9.66, 31.8], [-4.98, -2.97, 32.16], [-5.6, -6.01, 30.03], [-8.45, -0.75, 31.1], [-2.48, -0.93, 30.85], [-12.21, -5.5, 31.24], [-7.89, -6.08, 31.09], [-7.52, -3.59, 30.69], [-3.56, -3.81, 28.93], [-5.2, -9.06, 29.39], [-11.62, -7.78, 29.39], [-8.32, -8.04, 29.5], [-10.02, -5.22, 29.57], [-9.81, -2.36, 28.65]], "largest_force_eV_per_A": 0.028}, "notes_on_the_results": {"warnings": ["MgSb₂O₆'s bare levels, and so the dipole, are those of its partly filled plane, and may be far from a real surface's. So may the line-up, where the crystals hardly bond.", "The Fermi level has reached r²SCAN's own conduction band, whose carriers hold it back, so the barriers are less sure. The edges are read just behind the relaxed atoms.", "A negative barrier's size isn't reliable, since the edges were corrected after the charge had settled, and the k-mesh misses the band's extremum. It means that there is little or no barrier, and that the other is about the gap.", "The joined cell has rearranged, moving an atom of O in MgSb₂O₆ by 3.9 Å and an atom of Zr in Zr₉S₂ by 1.8 Å, and another search could end elsewhere.", "The crystals have begun to react or mix, and the values include that. These atoms have lost at least half of their shortest bonds to their own crystal, and are bonded to the other: 5 O of MgSb₂O₆ (from Sb to Zr), 1 Sb of MgSb₂O₆ (from O to Zr) and 2 O of MgSb₂O₆ (from Mg to Zr)."]}, "run_times": ["structure search with the learned potential PET-MAD and D3 (268 atoms): 1,243 s on 16 vCPUs (AMD EPYC).", "r²SCAN+rVV10 potentials and edges of a bulk crystal in our DFT code (18 atoms): 7 s on 16 vCPUs (AMD EPYC).", "HSE06 band edges of a bulk crystal in our DFT code (18 atoms): 8 s on 16 vCPUs (AMD EPYC).", "r²SCAN+rVV10 relaxation of a slab in our DFT code, 9 runs (88 to 268 atoms): 219 to 3,967 s each on 16 vCPUs (Intel Xeon).", "r²SCAN+rVV10 single point of a slab in our DFT code, 3 runs (268 atoms): 778 to 1,033 s each on 60 vCPUs (Intel Xeon).", "r²SCAN+rVV10 single point of a slab in our DFT code, 4 runs (88 to 180 atoms): 140 to 523 s each on 16 vCPUs (AMD EPYC, Intel Xeon)."]}